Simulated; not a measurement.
{"reaction": "AlH2Cl + BH3 → AlH3 + BH2Cl", "what": "Exchange of ligands in the gas: Cl on Al changes places with H on the B of BH3.", "about": "One reaction of two uncharged molecules in the gas. The first is a precursor for atomic layer or chemical vapour deposition, a fragment of one or the product of its earlier exchanges, and the other a co-reactant, etchant, by-product or radical that it may meet. Such reactions run where doses overlap, and are only analogues of those on a surface. The reaction was listed by rule, so the same pair may react faster in another way, and its molecules may never have been made. Each is taken as a monomer, though some, such as BH3 and many of Al's, dimerise. Formulas show which atoms are joined, and no multiple bonds.", "method": {"program": "PySCF 2.15.1, in Gaussian basis sets with density fitting. Elements beyond Kr have scalar-relativistic core potentials, and lighter ones no relativity.", "search": "The learned potential OrbMol-v2 searched each molecule's shapes, conformers and spins. It sought the path from random guesses with the bonds half made, and by drawing the free molecules together, and followed each saddle down on both sides. Isomers of one complex are taken to interconvert freely.", "structures": "The lowest few forms of each molecule and the lowest path's saddles were relaxed in ωB97X-D3(BJ), in def2-TZVP with def2-SVP on C and H. So were that path's intermediates, and the reactants' complex and the deepest one where the potential binds them by over 34 kJ/mol, in one whole spin. That functional also gave the harmonic vibrations (by finite differences), the dipoles, the Mayer bond orders and the Hirshfeld charges, whose free atoms are spherical, spin-restricted Hartree–Fock ones.", "energies": "Single points on those structures in def2-TZVPD, with no counterpoise correction. ωB97M-V is the main method, and each molecule has the spin that is lowest in it. Open shells are unrestricted, and so is a singlet saddle, pair's complex or molecule with a partly filled d shell, where ωB97X-D3(BJ) finds that lower. Those states were tested for stability only in that functional, from which the others start. The d⁰ molecules of Cr, Ru and Os were tested too, unless a doubt says otherwise, but are taken as open shells only where all four functionals prefer that by 8 kJ/mol or more, since exact exchange favours it. Other singlet molecules are restricted and untested. r²SCAN has no exact exchange, and usually puts barriers too low. Spin–orbit coupling is left out, but for the levels of free O, OH and halogen atoms, which are from separate first-order PBE0 runs in our DFT code.", "CCSD(T)": "On restricted Hartree–Fock orbitals with a frozen core, in def2-TZVPP, plus MP2's change on going to def2-QZVPP. It isn't extrapolated to a complete basis. Transition metals' outer s and p shells, and the d shells of Ga to Br and In to I, are correlated in these valence bases with no counterpoise correction, which overbinds their saddles and complexes (by up to 26 kJ/mol, or 39%, in a few tests in MP2).", "thermal_terms": "Ideal gases at 1 bar, of rigid rotors with unscaled harmonic vibrations, each in one conformer. The entropy of modes under about 100 cm⁻¹ is damped by Grimme's formula. All the methods share these terms.", "rates": "Transition-state theory from the free reactants over each saddle, with Eckart's tunnelling. That is in series with their meeting, as hard spheres 5 Å across, and with the products' parting, by detailed balance with such a meeting (or for a single product, with its falling apart at kT/h). They're forward rates, in the limit of high pressure, with any complex in a steady state. An error of 10 kJ/mol changes one eightfold at 300 °C. The shared entropies' error can be tenfold too, and isn't in the spread."}, "known_errors": ["Against measurements on small molecules, ωB97M-V missed three of our five marks. Its reaction enthalpies are off by 7 kJ/mol on average (8%) in 27 cases with no transition metal, which passed, and by 20 (24%) in 14 with one, which missed. Its 16 rates of abstraction are off threefold on average, which passed. Its 12 other rates are off twentyfold, and their changes between like cases by 106%, which missed. The worst are its only two of transition metals: Ti(NMe2)4 with NH3 is ten million times too slow, for no known reason, and Fe(CO)4 with H2, which changes spin, 20,000 times too fast. Its 20 activation energies are off by 7 kJ/mol (42%), which missed. In that order CCSD(T), which lacks that Ti case, is off by 6%, 16%, elevenfold, eightfold and 21%. Four more cases have no calculated rate. Nearly all the rates are of silanes and germanes, and none is of Mo, W, Ru, Rh or Ir, nor of an exchange between centres, a silylation, an addition to an oxo or a transfer of O.", "In 47 random cases with a rate, most of them small, a separate search from other random starts gave one over ten times higher in 1 (2%), by 300,000 times, and over ten times lower in 2.", "DFT refines only the potential's lowest saddle for a stage, unless that fails. "], "molecules": {"AlH2Cl": {"spin": "singlet", "reacting_bonds": ["Al–Cl 2.10 Å, order 1.18"], "charges_e": ["Al +0.52"], "dipole_D": 1.3, "symmetry_number": 2}, "BH3": {"spin": "singlet", "reacting_bonds": ["B–H 1.20 Å, order 0.98"], "charges_e": ["B +0.18"], "dipole_D": 0.0, "symmetry_number": 6}, "AlH3": {"spin": "singlet", "reacting_bonds": ["Al–H 1.59 Å, order 0.95"], "charges_e": ["Al +0.49"], "dipole_D": 0.0, "symmetry_number": 6}, "BH2Cl": {"spin": "singlet", "reacting_bonds": ["B–Cl 1.74 Å, order 1.32"], "charges_e": ["B +0.17"], "dipole_D": 0.64, "symmetry_number": 2}}, "reaction_enthalpy_at_298_K_kJ_mol": {"ωB97M-V": 64.2, "PW6B95-D3(BJ)": 61.7, "PBE0-D3(BJ)": 60.2, "r²SCAN-D4": 64.0, "CCSD(T)": 66.4, "range": "6.2 kJ/mol, 10% of their mean size", "signs": "agree"}, "of_which_zero_point_kJ_mol": -2.8, "reaction_entropy_at_298_K_J_mol_K": 0.4, "ωB97M-V_reaction_free_energy_at_1_bar_kJ_mol": {"100 °C": 64.1, "200 °C": 64.2, "300 °C": 64.3, "400 °C": 64.3}, "paths": [{"whole_spin": "singlet", "tries": 64, "path": "The lowest found. A lower one may exist.", "stages": [{"no_barrier": "On the potential the free reactants can fall together into the products' complex with no barrier. ωB97X-D3(BJ) single points at 23 places on that approach, from +0 to -100 kJ/mol over those molecules in their lowest spins, show none over 4 kJ/mol, though one between two of them wouldn't show, and that functional and basis tend to bind more than ωB97M-V does."}], "lowest_complexes_found": [{"what": "the reactants' complex", "enthalpy_over_the_free_reactants_at_298_K_kJ_mol": {"ωB97M-V": -156.4, "PW6B95-D3(BJ)": -168.4, "PBE0-D3(BJ)": -176.2, "r²SCAN-D4": -177.3, "range": "20.9 kJ/mol, 12% of their mean size", "signs": "agree"}, "entropy_at_298_K_J_mol_K": -136.5, "parting": ["Al–Cl 2.09 Å, order 1.21", "B–H 1.29 Å, order 0.52"], "forming": ["Al–H 1.75 Å, order 0.44", "B–Cl 3.66 Å, order 0.00"], "other_bonds_between_the_two": ["Al–B 2.14 Å, order 0.40", "H–B 1.29 Å, order 0.52"], "charge_on_the_first_reactants_atoms_e": 0.17}]}], "rates": {"no_saddle": "The methods enter only by the reaction's free energy, so their agreement says nothing of the rate's error.", "°C": [100, 200, 300, 400], "log10_rate_constant_cm3_per_molecule_and_s": {"ωB97M-V": [-18.3, -16.3, -15.1, -14.2], "PW6B95-D3(BJ)": [-17.9, -16.0, -14.8, -14.0], "PBE0-D3(BJ)": [-17.7, -15.9, -14.7, -13.8], "r²SCAN-D4": [-18.2, -16.3, -15.0, -14.1], "CCSD(T)": [-18.6, -16.6, -15.3, -14.3], "range": [0.9, 0.7, 0.6, 0.5]}, "ωB97M-V_log10_chance_per_collision": [-9.1, -7.2, -6.0, -5.1], "ωB97M-V_limited_at_300_°C_by": "the products' parting, so this is only a ceiling, and the need to line up can make the real rate far lower"}, "doubts": ["Some of these results are doubtful; see the notes after them."], "notes_on_the_results": {"doubts": ["At 100 °C and 1 bar a complex's free energy in ωB97M-V is 105 kJ/mol under both the free reactants' and the products'. So once collisions have cooled it the pair can be held there, and the products may come far more slowly than this rate, which counts only free reactants."]}, "run_times": ["search over shapes, conformers and spins, with the learned potential OrbMol-v2, 4 runs (4 atoms): 12 to 14 s each on 4 vCPUs (AMD EPYC, Intel Xeon).", "ωB97X-D3(BJ) relaxations and vibrations, and single points in four functionals, in PySCF, 4 runs (4 atoms): 14 to 25 s each on 4 vCPUs (AMD EPYC).", "search for a reaction's path, with the learned potential OrbMol-v2 (8 atoms): 130 s on 16 vCPUs (AMD EPYC).", "ωB97X-D3(BJ) single points along a path, in PySCF (8 atoms): 82 s on 4 vCPUs (AMD EPYC).", "ωB97X-D3(BJ) relaxation of a complex, its vibrations, and single points in four functionals, in PySCF (8 atoms): 181 s on 4 vCPUs (Intel Xeon).", "CCSD(T) in a triple-zeta basis, and MP2 in that and a quadruple-zeta one, in PySCF, 4 runs (4 atoms): 5 to 42 s each on 4 vCPUs (AMD EPYC)."]}